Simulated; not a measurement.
{"reaction": "Ir(acac)(cod) + Si2H6 → Ir(SiH3)2(acac)(cod)", "what": "Oxidative addition in the gas: the metal inserts into the Si–SiH3 bond of Si2H6.", "abbreviations": {"acac": "acetylacetonate, C5H7O2", "cod": "1,5-cyclooctadiene, C8H12"}, "about": "One reaction of two uncharged molecules in the gas. The first is a precursor for atomic layer or chemical vapour deposition, a fragment of one or the product of its earlier exchanges, and the other a co-reactant, etchant, by-product or radical that it may meet. Such reactions run where doses overlap, and are only analogues of those on a surface. The reaction was listed by rule, so the same pair may react faster in another way, and its molecules may never have been made. Each is taken as a monomer, though some, such as BH3 and many of Al's, dimerise. Formulas show which atoms are joined, and no multiple bonds.", "method": {"program": "PySCF 2.15.1, in Gaussian basis sets with density fitting. Elements beyond Kr have scalar-relativistic core potentials, and lighter ones no relativity.", "search": "The learned potential OrbMol-v2 searched each molecule's shapes, conformers and spins. It sought the path from random guesses with the bonds half made, and by drawing the free molecules together, and followed each saddle down on both sides. Isomers of one complex are taken to interconvert freely.", "structures": "The lowest few forms of each molecule and the lowest path's saddles were relaxed in ωB97X-D3(BJ), in def2-TZVP with def2-SVP on C and H. So were that path's intermediates, and the reactants' complex and the deepest one where the potential binds them by over 34 kJ/mol, in one whole spin. That functional also gave the harmonic vibrations (by finite differences), the dipoles, the Mayer bond orders and the Hirshfeld charges, whose free atoms are spherical, spin-restricted Hartree–Fock ones.", "energies": "Single points on those structures in def2-TZVPD, with no counterpoise correction. ωB97M-V is the main method, and each molecule has the spin that is lowest in it. Open shells are unrestricted, and so is a singlet saddle, pair's complex or molecule with a partly filled d shell, where ωB97X-D3(BJ) finds that lower. Those states were tested for stability only in that functional, from which the others start. The d⁰ molecules of Cr, Ru and Os were tested too, unless a doubt says otherwise, but are taken as open shells only where all four functionals prefer that by 8 kJ/mol or more, since exact exchange favours it. Other singlet molecules are restricted and untested. r²SCAN has no exact exchange, and usually puts barriers too low. Spin–orbit coupling is left out, but for the levels of free O, OH and halogen atoms, which are from separate first-order PBE0 runs in our DFT code.", "thermal_terms": "Ideal gases at 1 bar, of rigid rotors with unscaled harmonic vibrations, each in one conformer. The entropy of modes under about 100 cm⁻¹ is damped by Grimme's formula. All the methods share these terms.", "rates": "Transition-state theory from the free reactants over each saddle, with Eckart's tunnelling. That is in series with their meeting, as hard spheres 5 Å across, and with the products' parting, by detailed balance with such a meeting (or for a single product, with its falling apart at kT/h). They're forward rates, in the limit of high pressure, with any complex in a steady state. An error of 10 kJ/mol changes one eightfold at 300 °C. The shared entropies' error can be tenfold too, and isn't in the spread."}, "known_errors": ["Against measurements on small molecules, ωB97M-V missed three of our five marks. Its reaction enthalpies are off by 7 kJ/mol on average (8%) in 27 cases with no transition metal, which passed, and by 20 (24%) in 14 with one, which missed. Its 16 rates of abstraction are off threefold on average, which passed. Its 12 other rates are off twentyfold, and their changes between like cases by 106%, which missed. The worst are its only two of transition metals: Ti(NMe2)4 with NH3 is ten million times too slow, for no known reason, and Fe(CO)4 with H2, which changes spin, 20,000 times too fast. Its 20 activation energies are off by 7 kJ/mol (42%), which missed. In that order CCSD(T), which lacks that Ti case, is off by 6%, 16%, elevenfold, eightfold and 21%. Four more cases have no calculated rate. Nearly all the rates are of silanes and germanes, and none is of Mo, W, Ru, Rh or Ir, nor of an exchange between centres, a silylation, an addition to an oxo or a transfer of O.", "In 47 random cases with a rate, most of them small, a separate search from other random starts gave one over ten times higher in 1 (2%), by 300,000 times, and over ten times lower in 2.", "DFT refines only the potential's lowest saddle for a stage, unless that fails. "], "molecules": {"Ir(acac)(cod)": {"spin": "singlet", "charges_e": ["Ir +0.20"], "dipole_D": 1.87, "symmetry_number": 2}, "Si2H6": {"spin": "singlet", "reacting_bonds": ["Si–Si 2.33 Å, order 0.95"], "charges_e": ["Si +0.20"], "dipole_D": 0.0, "symmetry_number": 6}, "Ir(SiH3)2(acac)(cod)": {"spin": "singlet", "reacting_bonds": ["Ir–Si 2.36 Å, order 0.92", "Ir–Si 2.36 Å, order 0.93"], "charges_e": ["Ir +0.15"], "dipole_D": 4.25, "symmetry_number": 1}}, "the_parted_bond_in_the_product": "Si–Si 3.00 Å, order 0.15", "reaction_enthalpy_at_298_K_kJ_mol": {"ωB97M-V": -89.2, "PW6B95-D3(BJ)": -74.2, "PBE0-D3(BJ)": -71.5, "r²SCAN-D4": -73.4, "range": "17.7 kJ/mol, 23% of their mean size", "signs": "agree"}, "of_which_zero_point_kJ_mol": 10.7, "reaction_entropy_at_298_K_J_mol_K": -176.1, "ωB97M-V_reaction_free_energy_at_1_bar_kJ_mol": {"100 °C": -23.2, "200 °C": -5.3, "300 °C": 12.4, "400 °C": 29.9}, "paths": [{"whole_spin": "singlet", "tries": 208, "path": "The lowest found. A lower one may exist.", "stages": [{"imaginary_mode_cm-1": "137i", "enthalpy_over_the_free_reactants_at_298_K_kJ_mol": {"ωB97M-V": 37.4, "PW6B95-D3(BJ)": 30.3, "PBE0-D3(BJ)": 35.5, "r²SCAN-D4": 37.5, "range": "7.2 kJ/mol, 20% of their mean size", "signs": "agree"}, "of_which_zero_point_kJ_mol": 8.5, "entropy_at_298_K_J_mol_K": -183.1, "parting": ["Si–Si 2.37 Å, order 0.88"], "forming": ["Ir–Si 3.07 Å, order 0.12", "Ir–Si 2.79 Å, order 0.29"], "charge_on_the_first_reactants_atoms_e": 0.12, "structure_Å": "Ir 0.00 0.00 0.00; C 2.90 -3.11 -1.27; H 2.20 -3.82 -1.73; H 3.35 -2.52 -2.08; H 3.69 -3.67 -0.74; C 2.13 -2.20 -0.35; O 1.28 -1.46 -0.93; C 2.39 -2.23 1.03; H 3.14 -2.93 1.39; C 1.80 -1.39 1.99; C 2.22 -1.51 3.44; H 2.62 -0.54 3.77; H 2.97 -2.29 3.60; H 1.33 -1.72 4.05; O 0.92 -0.50 1.78; C -1.45 0.63 -1.44; H -2.03 -0.23 -1.79; C -0.14 0.73 -1.96; H 0.19 -0.07 -2.64; C 0.65 2.02 -2.08; H 0.30 2.60 -2.96; H 1.70 1.74 -2.29; C 0.59 2.86 -0.80; H 1.51 3.47 -0.71; H -0.24 3.57 -0.82; C 0.46 1.96 0.43; H 1.32 1.98 1.11; C -0.81 1.62 1.02; H -0.80 1.44 2.10; C -2.12 2.16 0.48; H -2.21 3.25 0.66; H -2.94 1.69 1.05; C -2.29 1.84 -1.02; H -3.35 1.62 -1.24; H -2.02 2.70 -1.64; Si -1.26 -2.71 -0.71; H -0.87 -2.19 -2.04; H -0.27 -3.70 -0.21; H -2.54 -3.45 -0.94; Si -2.14 -1.42 1.08; H -3.26 -0.59 0.58; H -2.81 -2.66 1.61; H -1.51 -0.86 2.29"}]}], "rates": {"°C": [100, 200, 300, 400], "log10_rate_constant_cm3_per_molecule_and_s": {"ωB97M-V": [-21.3, -20.0, -19.2, -18.5], "PW6B95-D3(BJ)": [-20.3, -19.2, -18.5, -18.0], "PBE0-D3(BJ)": [-21.0, -19.8, -19.0, -18.4], "r²SCAN-D4": [-21.3, -20.0, -19.2, -18.6], "range": [1.0, 0.8, 0.7, 0.6]}, "ωB97M-V_log10_chance_per_collision": [-11.7, -10.5, -9.7, -9.2], "ωB97M-V_limited_at_300_°C_by": "a saddle", "ωB97M-V_tunnelling_factor_at_the_highest_saddle": [1.0, 1.0, 1.0, 1.0]}, "doubts": ["A single product has to lose its energy in collisions, so at a reactor's low pressure the rate can be far lower, or the product may fall apart in another way."], "run_times": ["search over shapes, conformers and spins, with the learned potential OrbMol-v2, 2 runs (35 to 43 atoms): 185 to 192 s each on 16 vCPUs (AMD EPYC, Intel Xeon).", "ωB97X-D3(BJ) relaxations and vibrations, and single points in four functionals, in PySCF (35 atoms): 6,619 s on 16 vCPUs (AMD EPYC).", "search over shapes, conformers and spins, with the learned potential OrbMol-v2 (8 atoms): 16 s on 4 vCPUs (Intel Xeon).", "ωB97X-D3(BJ) relaxations and vibrations, and single points in four functionals, in PySCF (8 atoms): 60 s on 4 vCPUs (AMD EPYC).", "ωB97X-D3(BJ) relaxations and vibrations, and single points in four functionals, in PySCF (43 atoms): 11,939 s on 32 vCPUs (AMD EPYC).", "search for a reaction's path, with the learned potential OrbMol-v2 (43 atoms): 1,448 s on 16 vCPUs (Intel Xeon).", "ωB97X-D3(BJ) saddle search and vibrations, and single points in four functionals, in PySCF (43 atoms): 9,571 s on 32 vCPUs (AMD EPYC).", "search for a reaction's path, with the learned potential OrbMol-v2 (43 atoms): 1,901 s on 32 vCPUs (AMD EPYC)."]}